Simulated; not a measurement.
{"subject": "a clean grain boundary", "material": "TiSi2 (C54)", "boundary": "(123) twin boundary", "method": "Plane-wave PAW DFT in our DFT code, at 0 K, without vibrations or spin–orbit coupling. The cell is a periodic bicrystal of 144 atoms, with two equivalent boundaries about 13 Å apart. r²SCAN relaxed its atoms (to 0.01 eV/Å, from a shaken start in place of the program's test for saddles) and its third vector, with the other two held at r²SCAN's bulk lattice. The boundary's energy is the bicrystal's excess over the perfect crystal, on the same k-points in the plane. The work of separation is the energy to part one boundary into two faces in the same repeat, so it has no plastic work and no larger reconstruction. The faces are as the cut leaves them, and may keep part of the boundary. r²SCAN relaxed the faces on a coarser mesh, and their energy is on the bicrystal's. The values in PBEsol and RPBE are single points on r²SCAN's structures, scaled evenly to each method's own bulk volume. The bicrystal's mesh has 46 k-points, a Gaussian smearing of 0.15 eV is extrapolated to none, and the smooth cutoff's middle is 450 eV in r²SCAN, 450 eV in PBEsol and 450 eV in RPBE. The search for lower electronic states was on for these energies.", "search": "Potentials only proposed the structures. 4,721 trials, many with annealing, varied the grains' slide and the boundary's number of atoms, in one coincidence cell alone, at the crystal's own composition. Most ran on the learned potential NEP89, and the learned potential PET-MAD ranked the best. The first two searches, which were independent, did not end on the same energy. r²SCAN relaxed 3 candidates, and this is the lowest that ended soundly, or the simplest within 0.003 J/m² plus 0.7% of it. The cut is the weakest that the potential found among 119 flat and wavy ones, with the two weakest compared in r²SCAN.", "lab_check": "Our energies of conducting compounds' boundaries have no lab check, as we found no usable measurement.", "our_tests": "These are of samples from all our crystals. Of 62 boundaries searched again, about three times as long and from other seeds, 4 fell by 3 to 5% in energy and no other by over 1%. In 30, grains 1.7 times as thick changed the energy by 1.3% on average (at most 6.5%), and the excess volume by 0.03 Å (10% of its mean). Relaxing 13 again, with no symmetry and the program's own tolerances and test for saddles, left 12 within 0.5%, while one grain of the other transformed. On six, VASP's r²SCAN was within 3% of our DFT code's in the work of separation, and in the energy within 4%, or 0.003 J/m² for a twin of 0.02.", "doubts": ["Its work of separation is an upper bound, as a larger repeat or a further search may find a weaker cut.", "Some of these results are doubtful; see the notes after them."], "geometry": {"relation": "The upper grain is the lower one turned by 180° about the boundary's normal.", "disorientation_deg": 85, "lower_grain's_directions": {"x": "[2-10]"}, "r²SCAN_lattice_constants_A": [4.779, 8.228, 8.521], "space_group": "Fddd", "in_series": ["twins by 180° about the boundary's normal"]}, "boundary_energy_J_m2": {"r²SCAN": 1.538, "PBEsol": 1.654, "RPBE": 1.424}, "work_of_separation_J_m2": {"r²SCAN": 2.59, "PBEsol": 2.97, "RPBE": 2.19}, "agreement": "The methods agree on the sign of the boundary's energy, and span 15% of r²SCAN's value. The methods agree on the sign of the work of separation, and span 30% of r²SCAN's value.", "r²SCAN_form": {"about": "A bond joins unlike atoms within 3.47 Å, so any between like atoms go uncounted. An atom is disturbed if its nearest shells, of twelve or more atoms, lie, as a root mean square, over a tenth of the shortest bond from their places in either grain. A hole's radius is the distance from its middle to the nearest nucleus. Counts are for one boundary.", "excess_volume_A3_per_A2": 0.35, "repeat_in_coincidence_cells": 1, "repeat's_area_A2": 79.8, "the_boundary's_plane_is": "no mirror or glide plane", "disturbed_atoms_per_nm2": 36.3, "net_bonds_missing_per_nm2": 10.0, "bonds_cut_in_separation_per_nm2": 20.1, "shortest_distances_A": {"bicrystal": {"Si–Si": 2.34, "Si–Ti": 2.44, "Ti–Ti": 2.75}, "bulk": {"Si–Si": 2.52, "Si–Ti": 2.55, "Ti–Ti": 3.19}}, "roomiest_hole's_radius_A": {"bicrystal": 2.51, "bulk": 1.74}}, "r²SCAN_sites": {"about": "The 12 most disturbed of the boundary's unlike sites, and then the bulk's.", "columns": ["element", "height_over_the_boundary_A", "in_each_repeat", "bonds", "shortest_bond_A", "mean_bond_A", "voronoi_volume_A3", "bader_charge_e"], "rows": [["Si", -0.88, 1, 3, 2.57, 2.77, 17.2, -0.47], ["Si", 0.21, 1, 4, 2.58, 2.82, 16.4, -0.46], ["Si", 1.26, 1, 4, 2.5, 2.59, 15.1, -0.66], ["Si", -1.07, 1, 4, 2.51, 2.6, 15.4, -0.74], ["Si", 0.63, 1, 4, 2.56, 2.69, 15.5, -0.58], ["Si", 0.12, 1, 5, 2.59, 2.63, 13.4, -0.77], ["Si", 0.07, 1, 5, 2.77, 2.96, 17.0, -0.4], ["Ti", -1.26, 1, 9, 2.57, 2.71, 15.5, 1.2], ["Ti", 0.1, 1, 11, 2.62, 2.7, 14.3, 1.26], ["Ti", 1.49, 1, 8, 2.49, 2.62, 14.9, 1.12], ["Si", 0.1, 1, 5, 2.48, 2.58, 14.1, -0.78], ["Si", -1.54, 1, 4, 2.44, 2.65, 13.3, -0.52], ["Ti", "bulk", null, 10, 2.55, 2.67, 14.0, 1.25], ["Si", "bulk", null, 5, 2.55, 2.67, 13.9, -0.62]]}, "r²SCAN_other_forms": [{"repeat_in_coincidence_cells": 1, "boundary_energy_J_m2": 1.573, "excess_volume_A3_per_A2": 0.28}, {"repeat_in_coincidence_cells": 1, "boundary_energy_J_m2": 1.575, "excess_volume_A3_per_A2": 0.3}], "r²SCAN_structure": {"about": "The relaxed bicrystal, in Cartesian Å. One boundary lies at z = 12.95, and the other at about 0.", "cell": [[7.179, -6.327, 0.0], [5.433, 6.327, 0.0], [0.0, 0.0, 25.903]], "atoms": ["Si 9.58 1.36 0.07", "Ti 7.29 -2.15 0.09", "Si 4.47 -2.43 0.10", "Ti 6.83 1.10 0.10", "Si 4.22 0.79 0.12", "Si 6.61 3.84 0.21", "Si 9.81 -1.89 0.63", "Si 6.94 -4.46 1.26", "Ti 2.41 2.03 1.49", "Ti 2.87 -1.01 1.50", "Si 5.59 -0.62 1.70", "Si 5.09 2.44 1.78", "Si 8.31 -0.24 1.79", "Si 7.91 2.79 2.01", "Ti 10.89 0.11 2.26", "Ti 5.11 -3.07 2.41", "Si 7.80 -2.60 2.69", "Si 0.99 0.38 2.71", "Si 3.46 3.98 2.92", "Si 3.89 0.80 3.13", "Ti 6.08 4.32 3.36", "Ti 6.51 1.21 3.45", "Si 9.19 1.62 3.76", "Si 3.32 -1.55 3.86", "Si 6.49 -4.35 4.09", "Si 6.09 -1.19 4.10", "Ti 8.77 -0.79 4.39", "Ti 9.20 -3.96 4.42", "Si 11.44 -0.38 4.76", "Si 4.70 2.77 4.85", "Si 1.57 -0.04 5.15", "Si 7.44 3.11 5.15", "Ti 4.70 -2.81 5.52", "Ti 4.26 0.35 5.56", "Si 7.40 -2.39 5.87", "Si 6.94 0.76 5.89", "Si 10.14 -2.05 6.16", "Si 9.70 1.11 6.18", "Ti 5.62 4.68 6.55", "Ti 6.95 -4.82 6.55", "Si 2.44 1.91 6.93", "Si 2.88 -1.26 6.94", "Si 5.66 -0.91 7.23", "Si 5.20 2.25 7.24", "Ti 8.33 -0.49 7.58", "Ti 7.90 2.66 7.61", "Si 11.01 -0.10 7.95", "Si 5.15 -3.25 7.99", "Si 7.86 -2.91 8.29", "Si 1.12 0.23 8.30", "Ti 3.40 3.82 8.67", "Ti 3.84 0.63 8.71", "Si 6.08 4.20 9.01", "Si 6.51 1.07 9.03", "Si 9.27 1.43 9.31", "Si 3.44 -1.78 9.35", "Ti 6.07 -1.32 9.68", "Ti 6.51 -4.50 9.77", "Si 2.03 2.13 9.92", "Si 8.75 -0.95 10.01", "Si 11.47 -0.58 10.41", "Si 4.79 2.47 10.43", "Ti 7.48 2.98 10.73", "Ti 1.68 -0.30 10.76", "Si 4.73 -2.89 11.20", "Si 4.27 0.20 11.30", "Si 7.43 -2.39 11.41", "Si 7.03 0.55 11.44", "Ti 10.07 -2.37 11.69", "Ti 9.74 0.94 11.70", "Si 5.56 4.40 11.88", "Si 8.16 -4.53 12.07", "Si 3.03 -1.36 13.02", "Ti 5.32 2.15 13.05", "Si 8.14 2.43 13.05", "Ti 5.78 -1.10 13.05", "Si 8.39 -0.79 13.07", "Si 6.00 -3.84 13.17", "Si 2.80 1.89 13.59", "Si 5.67 4.46 14.22", "Ti 10.21 -2.03 14.44", "Ti 9.75 1.01 14.45", "Si 7.02 0.62 14.65", "Si 7.53 -2.44 14.73", "Si 4.30 0.24 14.74", "Si 4.70 -2.79 14.96", "Ti 1.72 -0.11 15.21", "Ti 7.50 3.07 15.36", "Si 4.81 2.60 15.64", "Si 11.62 -0.38 15.66", "Si 9.15 -3.98 15.87", "Si 8.72 -0.80 16.08", "Ti 6.53 -4.32 16.31", "Ti 6.10 -1.21 16.40", "Si 3.42 -1.62 16.72", "Si 9.29 1.55 16.81", "Si 6.12 4.35 17.04", "Si 6.53 1.19 17.06", "Ti 3.85 0.79 17.34", "Ti 3.42 3.96 17.37", "Si 1.17 0.38 17.71", "Si 7.92 -2.77 17.80", "Si 11.04 0.04 18.10", "Si 5.17 -3.11 18.10", "Ti 7.91 2.81 18.47", "Ti 8.35 -0.35 18.51", "Si 5.21 2.39 18.82", "Si 5.67 -0.76 18.85", "Si 2.47 2.05 19.11", "Si 2.91 -1.11 19.13", "Ti 6.99 -4.68 19.50", "Ti 5.66 4.82 19.50", "Si 10.17 -1.91 19.88", "Si 9.73 1.26 19.89", "Si 6.95 0.91 20.18", "Si 7.41 -2.25 20.19", "Ti 4.28 0.49 20.54", "Ti 4.71 -2.66 20.56", "Si 1.60 0.10 20.90", "Si 7.46 3.25 20.94", "Si 4.75 2.91 21.24", "Si 11.49 -0.23 21.25", "Ti 9.21 -3.82 21.62", "Ti 8.77 -0.63 21.66", "Si 6.53 -4.20 21.96", "Si 6.10 -1.07 21.98", "Si 3.34 -1.43 22.26", "Si 9.17 1.78 22.30", "Ti 6.55 1.32 22.63", "Ti 6.10 4.50 22.73", "Si 10.58 -2.13 22.87", "Si 3.86 0.95 22.96", "Si 1.14 0.58 23.36", "Si 7.82 -2.47 23.38", "Ti 5.14 -2.98 23.68", "Ti 10.94 0.30 23.71", "Si 7.88 2.89 24.15", "Si 8.34 -0.20 24.26", "Si 5.18 2.39 24.36", "Si 5.58 -0.55 24.39", "Ti 2.54 2.37 24.64", "Ti 2.87 -0.94 24.65", "Si 7.05 -4.40 24.83", "Si 4.45 4.53 25.02"]}, "notes_on_the_results": {"doubts": ["Few or none of the search's random starts led straight to this form, so a lower one may well exist."]}, "run_times": ["search for the boundary's low forms, on the learned potential NEP89 (in LAMMPS) and the learned potential PET-MAD, 4 runs: 1,404 to 1,931 s each on 16 vCPUs (AMD EPYC, Intel Xeon).", "r²SCAN relaxation of the bulk, in our DFT code (6 atoms): 95 s on 16 vCPUs (AMD EPYC).", "r²SCAN relaxation of one form of the boundary, with single points of it and of the perfect crystal, in our DFT code, 3 runs (138 to 144 atoms): 216 to 393 s each on 32 vCPUs (AMD EPYC, Intel Xeon).", "r²SCAN single points of the bicrystal and the perfect crystal, in our DFT code, 3 runs (138 to 144 atoms): 409 to 783 s each on 32 vCPUs (AMD EPYC).", "search for the weakest cut, on the learned potential PET-MAD (144 atoms): 193 s on 16 vCPUs (AMD EPYC).", "r²SCAN relaxation and single point of the cleaved cell, in our DFT code, 2 runs (144 atoms): 1,308 to 1,415 s each on 32 vCPUs (AMD EPYC).", "PBEsol relaxation of the bulk, in our DFT code (6 atoms): 78 s on 16 vCPUs (AMD EPYC).", "PBEsol single points of the bicrystal and the perfect crystal, in our DFT code (144 atoms): 216 s on 32 vCPUs (AMD EPYC).", "PBEsol single point of the cleaved cell, in our DFT code (144 atoms): 400 s on 32 vCPUs (AMD EPYC).", "RPBE relaxation of the bulk, in our DFT code (6 atoms): 65 s on 16 vCPUs (AMD EPYC).", "RPBE single points of the bicrystal and the perfect crystal, in our DFT code (144 atoms): 240 s on 32 vCPUs (AMD EPYC).", "RPBE single point of the cleaved cell, in our DFT code (144 atoms): 754 s on 32 vCPUs (Intel Xeon)."]}